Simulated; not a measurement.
{"property": "cleavage", "host": "CdSe", "host_structure": "wurtzite", "plane": "(0 0 0 1)", "series": ["The cleavage of wurtzite CdSe", "The cleavage of wurtzite crystals on (0 0 0 1)"], "definition": "The work of separation is the energy to part the crystal at a cut, per unit area, and so is the sum of the two new faces' energies. The rigid one moves the two sides apart with no atom relaxed, and the traction is its slope with the opening. The cut is the one with the lowest relaxed work that was found in the plane's own cell, and the lowest work also counts any wider cell that was searched. Griffith's toughness is the stress intensity at which a sharp mode-I crack on this plane releases the lowest work, by anisotropic elasticity in plane strain. It is given as a range over the directions of the crack's front. It leaves out lattice trapping and plastic flow, so a ductile metal's real toughness is far higher. The z axis is the plane's normal, so a slab's upper face is (0 0 0 1).", "method": "r²SCAN in VASP 6.6.1 (a patched build), on 12 atoms that are 21.2 Å thick, in a cell of 4.34 × 4.34 Å at 60°, with about 12.5 Å of vacuum once they're apart. The learned potential PET-MAD ranked 3 cuts of the plane's own cell, and searched the lowest for other forms, in 62 relaxations from shakes and bursts of heat. It searched 1 doubled cell and the 2×2 one likewise, for reconstructions and stepped cuts, in 3514 more. r²SCAN then relaxed the starts that are listed, and every value and structure here is DFT's. No atom was added or removed, and a reconstruction of a longer period would be missed. Proposed forms in which a layer peels off were left out, since in a metastable crystal they begin another phase. So were clean faces on which the search's heat or hard shakes had put an atom on another element's site, or sunk one metal below another, which takes diffusion. The slab's middle, with 4 of its atoms, was held as in the crystal. The rest was relaxed on 27 k-points, and the energy is on 75 k-points, with Gaussian smearing of 0.1 eV and, where its faces differ, a dipole correction. A relaxation had that only if the slab has a gap and its two vacuum levels differ by over 1 eV. The closed cell has the same points in the plane, and its cut was opened by lengthening its third vector, with fewer points along that as it opens. All values are from plane waves to 600 eV and the PAW datasets Cd_GW and Se_GW. Stresses were corrected for the basis's Pulay stress. Moments, parallel on each face, were tried on the atoms that lose bonds, in the rigid cut and in any low slab with a gap under 0.6 eV. A magnetic state is given if it's over 4 meV lower, so where moments are just setting in, a traction can be too high by a few per cent of the peak. PBEsol and r²SCAN+rVV10 repeated the key energies, and the traction at r²SCAN's peak, as single points on its structures, strained to their own lattices, but for r²SCAN+rVV10, which is on r²SCAN's. HSE06 repeated the relaxed work on the unstrained structures and 12 k-points, with r²SCAN's change to the finer mesh added. The other functionals had the starting moments of r²SCAN's magnetic states, and tried no others. Bader's charges are from critic2. Neighbours are listed out to 3.24 Å, or to 1.22 times the nearest one's distance if that is more, and gaps are those on the k-mesh. There is no spin–orbit coupling, zero-point motion or temperature.", "known_errors": "On the cases calculated so far, the main method missed its check against published measurements, most of them taken from abstracts or at second hand: Griffith's toughness was off by 31% (0.18 MPa√m) at the median of 37 measured planes of brittle crystals, and too low in 25, and the order was right in 92% of the pairs whose measurements differ by over 30%. The plane of lowest toughness was one that is seen to cleave most readily in 36 of 47 crystals. In a sample of planes, a finer k-mesh or a thicker slab moved the work by under 1%, but by 3% where a face reconstructs deeply. Single points in a second code, our DFT code, on the same structures gave most works within 2%, and all within about 4%. With dispersion a slab still attracts its images: twice the vacuum raised such functionals' works by up to 0.013 J/m², which is 3% of a layered crystal's. A harder search of the wider cells was then added wherever a wider form competes, except in metallic elements, but such a plane may have a still lower one. The traction is that of the cut of the lowest rigid work, and on the learned potential another cut's peak is over 10% lower in 4% of planes.", "doubts": ["Some of these results are doubtful; see the notes after them."], "rigid_work_of_separation_J_per_m2": {"r2SCAN": 2.02, "PBEsol": 1.864, "r2SCAN+rVV10": 2.22}, "relaxed_work_of_separation_J_per_m2": {"r2SCAN": 1.883, "PBEsol": 1.691, "r2SCAN+rVV10": 2.05, "HSE06": 1.944}, "relaxed_work_of_separation_in_a_wider_cell_J_per_m2": {"r2SCAN": 0.95, "PBEsol": 0.9, "r2SCAN+rVV10": 1.138, "HSE06": 0.883}, "agreement_on_the_lowest_work": "The methods span 0.255 J/m², or 26% of their mean size.", "peak_traction_GPa": {"r2SCAN": 10.4, "PBEsol": 10.2, "r2SCAN+rVV10": 11.0}, "agreement_on_the_traction": "The methods span 0.8 GPa, or 8% of their mean size.", "opening_at_the_peak_r2SCAN_ang": 0.6, "Griffith_toughness_r2SCAN_MPa_sqrt_m": [0.221, 0.221], "stiffness_along_the_normal_r2SCAN_GPa": 82, "cut": {"bonds_broken_in_the_cell": "1 Cd–Se of 2.66 Å", "outermost_atoms": "1 Cd on the upper face and 1 Se on the lower", "gap_between_its_atomic_planes_ang": 2.66, "bonds_broken_per_nm2": 6.1, "rigid_work_per_broken_bond_r2SCAN_eV": 2.06}, "perfect_crystal_r2SCAN": {"space_group": "P6_3mc (186)", "conventional_cell_to_which_the_indices_refer": {"a_ang": 4.337, "c_ang": 7.075, "gamma": 120.0}, "gap_eV": 1.09, "atoms": [{"element": "Se", "neighbours_ang": "4 Cd at 2.655", "bader_charge_e": -0.81}, {"element": "Cd", "neighbours_ang": "4 Se at 2.655", "bader_charge_e": 0.81}]}, "rigid_opening_r2SCAN": {"columns": ["opening_ang", "energy_J_per_m2", "traction_GPa", "gap_eV"], "rows": ["0 | 0.0 | 0.0 | 1.09", "0.15 | 0.047 | 5.64 | 1.01", "0.3 | 0.156 | 8.62 | 0.85", "0.45 | 0.297 | 10.0 | 0.64", "0.6 | 0.451 | 10.4 | 0.42", "0.8 | 0.658 | 10.1 | 0.13", "1.05 | 0.897 | 8.96 | 0.0", "1.4 | 1.178 | 7.02 | 0.0", "1.9 | 1.457 | 4.14 | 0.0", "2.6 | 1.663 | 2.08 | 0.0", "3.6 | 1.799 | 0.8 | 0.0", "apart | 2.022 | – | 0.0"]}, "starts_on_the_coarser_mesh_r2SCAN": [{"start": "the rigid cut", "work_J_per_m2": 1.91}, {"start": "the potential's lowest", "work_J_per_m2": 1.88, "ended": "as the one given"}, {"start": "a shake of the best", "work_J_per_m2": 1.88}, {"start": "the potential's lowest", "cells": 4, "cut": "another, which is stepped", "work_J_per_m2": 0.95, "ended": "as the one given"}, {"start": "the potential's lowest", "cells": 4, "cut": "another, which is stepped", "work_J_per_m2": 1.3}, {"start": "the potential's lowest", "cells": 4, "work_J_per_m2": 1.58}, {"start": "a shake of the best", "cells": 4, "cut": "another, which is stepped", "work_J_per_m2": 0.95}], "relaxed_slab_r2SCAN": {"work_function_eV": {"upper_face": 3.26, "lower_face": 6.89}, "outermost_atoms_of_the_upper_face": [{"element": "Se", "depth_ang": 0.0, "moved_outwards_ang": 0.28, "moved_sideways_ang": 0.0, "neighbours_ang": "3 Cd at 2.568, 1 Cd at 2.865", "bader_charge_e": -0.74}, {"element": "Cd", "depth_ang": 0.57, "moved_outwards_ang": -1.17, "moved_sideways_ang": 0.0, "neighbours_ang": "3 Se at 2.568, 1 Se at 3.108", "bader_charge_e": 0.7}], "outermost_atoms_of_the_lower_face": [{"element": "Se", "depth_ang": 0.0, "moved_outwards_ang": 0.01, "moved_sideways_ang": 0.0, "neighbours_ang": "3 Cd at 2.629", "bader_charge_e": -0.66}, {"element": "Cd", "depth_ang": 0.8, "moved_outwards_ang": 0.09, "moved_sideways_ang": 0.0, "neighbours_ang": "3 Se at 2.629, 1 Se at 2.772", "bader_charge_e": 0.79}], "structure": {"cell_ang": [[4.337, 0.0, 0.0], [2.169, 3.756, 0.0], [0.0, 0.0, 31.1]], "atoms_ang": ["Se -2.171 1.253 6.242", "Cd -2.171 -1.251 7.042", "Se -2.171 -1.251 9.814", "Cd -2.171 1.253 10.553", "Se -2.171 1.253 13.325", "Cd -2.171 -1.251 14.203", "Se -2.171 -1.251 16.862", "Cd -2.171 1.253 17.741", "Se -2.171 1.253 20.535", "Cd -2.171 -1.251 21.348", "Se -2.171 -1.251 24.213", "Cd -2.171 1.253 23.643"]}}, "slab_in_the_wider_cell_r2SCAN": {"cell": "8.67 × 8.67 Å at 60°", "sort": "a stepped cut, which shares the atoms otherwise between the sides", "slab_gap_eV": 0.72, "ionisation_energy_of_the_highest_filled_level_which_may_be_a_surface_state_eV": {"upper_face": 5.55, "lower_face": 5.25}, "outermost_atoms_of_the_upper_face": [{"element": "Cd", "depth_ang": 0.0, "neighbours_ang": "2 Se at 2.562, 1 Se at 2.688", "bader_charge_e": 0.74}, {"element": "Se", "depth_ang": 0.01, "neighbours_ang": "2 Cd at 2.562, 1 Cd at 2.654", "bader_charge_e": -0.69}, {"element": "Se", "depth_ang": 0.05, "neighbours_ang": "4 Cd at 2.689", "bader_charge_e": -0.82}], "outermost_atoms_of_the_lower_face": [{"element": "Cd", "depth_ang": 0.0, "neighbours_ang": "3 Se at 2.614", "bader_charge_e": 0.81}, {"element": "Se", "depth_ang": 0.86, "neighbours_ang": "3 Cd at 2.595", "bader_charge_e": -0.74}, {"element": "Se", "depth_ang": 1.04, "neighbours_ang": "1 Cd at 2.615, 1 Cd at 2.684, 2 Cd at 2.754", "bader_charge_e": -0.83}, {"element": "Se", "depth_ang": 1.05, "neighbours_ang": "1 Cd at 2.613, 1 Cd at 2.686, 2 Cd at 2.754", "bader_charge_e": -0.83}, {"element": "Cd", "depth_ang": 1.67, "neighbours_ang": "3 Se at 2.685, 1 Se at 2.726", "bader_charge_e": 0.87}], "structure": {"cell_ang": [[8.674, 0.0, 0.0], [4.337, 7.512, 0.0], [0.0, 0.0, 33.7]], "atoms_ang": ["Se -2.169 -1.254 12.245", "Se 0.001 2.503 12.526", "Se 2.169 -1.252 12.523", "Se 4.336 2.503 12.526", "Cd -2.169 3.748 7.854", "Cd 0.044 5.034 13.317", "Cd 2.169 1.250 13.354", "Cd 4.293 5.034 13.317", "Se -2.169 1.355 8.901", "Se -0.094 4.952 8.894", "Se 2.169 1.252 8.711", "Se 4.431 4.952 8.894", "Cd -2.169 -1.259 9.519", "Cd 0.173 2.404 9.904", "Cd 2.169 -1.055 9.900", "Cd 4.164 2.404 9.904", "Se -2.169 -1.252 19.522", "Se 0.000 2.504 19.522", "Se 2.169 -1.252 19.522", "Se 4.337 2.504 19.522", "Cd -2.169 1.199 13.315", "Cd 0.002 5.008 20.417", "Cd 2.169 1.253 20.414", "Cd 4.336 5.008 20.417", "Se -2.169 1.252 15.984", "Se 0.000 5.008 15.984", "Se 2.169 1.252 15.984", "Se 4.337 5.008 15.984", "Cd -2.169 -1.252 16.862", "Cd 0.000 2.504 16.862", "Cd 2.169 -1.252 16.862", "Cd 4.337 2.504 16.862", "Se -2.169 -1.009 26.644", "Se -0.212 2.380 26.643", "Se 2.169 -1.253 26.609", "Se 4.550 2.380 26.643", "Cd -2.169 1.251 20.358", "Cd 0.159 4.915 26.654", "Cd 2.169 1.434 26.654", "Cd 4.179 4.915 26.654", "Se -2.169 1.252 22.987", "Se 0.019 4.997 23.083", "Se 2.169 1.274 23.081", "Se 4.318 4.997 23.083", "Cd -2.169 -1.188 23.996", "Cd -0.056 2.471 23.996", "Cd 2.169 -1.252 23.917", "Cd 4.393 2.471 23.996"]}}, "notes_on_the_results": {"doubts": ["The narrow slab's relaxation reaches its held middle, whose bonds changed by up to 5.1% and whose forces reach 0.8 eV/Å. So a thicker slab may give a lower work.", "The narrow slab relaxed without the dipole correction, though its faces' levels differ by 3.6 eV. With it its ions would move a little, and those levels with them.", "The cut's two faces differ, and charge or a field can pass between them through so thin a slab. The work may then depend on its thickness. The rigid cut has no gap, as is usual for a polar cut, whose work may be much lower with a stepped cut in a larger cell than was searched."]}, "run_times": ["r²SCAN relaxation of the crystal, in VASP (4 atoms): 468 s on 16 vCPUs (AMD EPYC).", "a search of cuts and their faces on the learned potential PET-MAD (12 atoms): 160 s on 16 vCPUs (AMD EPYC).", "r²SCAN relaxation of a slab, in VASP, 2 runs (12 atoms): 332 to 376 s each on 16 vCPUs (AMD EPYC, Intel Xeon).", "r²SCAN trial of moments, in VASP, 2 runs (12 atoms): 357 to 358 s each on 16 vCPUs (AMD EPYC).", "r²SCAN relaxation of a slab, from a shake, in VASP (12 atoms): 386 s on 16 vCPUs (AMD EPYC).", "r²SCAN single point of the closed cell, in VASP, 2 runs (12 atoms): 44 to 173 s each on 16 vCPUs (AMD EPYC).", "r²SCAN single point of a slab, in VASP, 3 runs (12 atoms): 86 to 878 s each on 16 vCPUs (AMD EPYC, Intel Xeon).", "r²SCAN single point of a partly opened cut, in VASP, 10 runs (12 atoms): 93 to 187 s each on 16 vCPUs (AMD EPYC, Intel Xeon).", "PBEsol relaxation of the crystal, in VASP (4 atoms): 49 s on 16 vCPUs (AMD EPYC).", "PBEsol single point of the closed cell, in VASP (12 atoms): 63 s on 16 vCPUs (AMD EPYC).", "PBEsol single point of a slab, in VASP, 2 runs (12 atoms): 191 to 214 s each on 16 vCPUs (AMD EPYC).", "PBEsol single point of a partly opened cut, in VASP (12 atoms): 72 s on 16 vCPUs (AMD EPYC).", "r²SCAN+rVV10 single point of the closed cell, in VASP (12 atoms): 123 s on 16 vCPUs (Intel Xeon).", "r²SCAN+rVV10 single point of a slab, in VASP, 2 runs (12 atoms): 246 to 353 s each on 16 vCPUs (AMD EPYC).", "r²SCAN+rVV10 single point of a partly opened cut, in VASP (12 atoms): 146 s on 16 vCPUs (AMD EPYC).", "HSE06 single point of the closed cell, in VASP (12 atoms): 204 s on 32 vCPUs (Intel Xeon).", "HSE06 single point of a slab, in VASP, 3 runs (12 to 48 atoms): 475 to 4,039 s each on 32 vCPUs (AMD EPYC, Intel Xeon).", "a search of faces in a wider cell on the learned potential PET-MAD, 4 runs (24 to 48 atoms): 789 to 4,892 s each on 16 vCPUs (AMD EPYC, Intel Xeon).", "r²SCAN relaxation of a slab, in VASP, 4 runs (48 atoms): 1,767 to 3,379 s each on 32 vCPUs (AMD EPYC, Intel Xeon).", "r²SCAN trial of moments, in VASP (48 atoms): 2,641 s on 32 vCPUs (Intel Xeon).", "r²SCAN relaxation of a slab, from a shake, in VASP (48 atoms): 5,394 s on 32 vCPUs (AMD EPYC).", "r²SCAN single point of a slab, in VASP, 4 runs (48 atoms): 353 to 5,329 s each on 32 vCPUs (AMD EPYC).", "PBEsol single point of a slab, in VASP, 2 runs (48 atoms): 1,666 to 1,720 s each on 32 vCPUs (AMD EPYC, Intel Xeon).", "r²SCAN+rVV10 single point of a slab, in VASP, 2 runs (48 atoms): 2,612 to 3,844 s each on 32 vCPUs (AMD EPYC).", "r²SCAN phonons and stiffness of the unstrained crystal, in VASP (32 atoms): 1,950 s on 32 vCPUs (Intel Xeon)."]}